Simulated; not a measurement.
{"step": "Ru(C2H5)* → Ru* + C2H5*", "face": "Ru(0001)", "method": "r²SCAN+rVV10 single points in two plane-wave PAW programs, our DFT code and VASP 6.6.1 (at 600 eV, mostly on its GW or hard potentials, with real-space projectors and from a rough start in RPBE), on a saddle and the minima on its two sides, as rev-vdW-DF2 made them from a learned potential's path. They share the slab of 64 atoms, the k-mesh and the smearing. Both values are without spin, so that they can be compared. rev-vdW-DF2 found no moment at the saddle, though r²SCAN may have a lower, magnetic state. The minima needn't be the lowest states of the reactants and products, and a star marks what is adsorbed. This tests the programs, and says nothing of the functional's own error.", "bonded": {"before": "Ru to 3 Ru", "top": "Ru to 3 Ru; C to 1 Ru", "after": "Ru to 3 Ru; C to 2 Ru; H to 1 Ru"}, "top_above_the_minimum_before_it_eV": {"our DFT code": 0.325, "VASP": 0.325, "difference": "0.000 eV, 0.0% of their mean size"}, "top_above_the_minimum_after_it_eV": {"our DFT code": 0.08, "VASP": 0.08, "difference": "0.000 eV, of values near zero"}, "run_times": ["r²SCAN+rVV10 single point on a slab in our DFT code, with a search for lower electronic states, 3 runs (72 atoms): 122 to 140 s each on 16 vCPUs (AMD EPYC)."]}